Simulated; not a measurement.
{"series": "Adsorption of Hacac on monoclinic HfO₂(001)", "what_changes": "how the surface is ended", "about": "These values are gathered from the members' own records, and the series may have further members that aren't given here. A pair of members is compared in the methods that have both. The methods disagree on it if two put it in opposite orders, each by more than any stated margin, and it's otherwise too close to tell if one is within that margin. Signs are counted likewise. A percentage is null where the mean size is within the margin. Agreement between methods doesn't show that they're right.", "quantities": [{"quantity": "adsorption energy, in eV", "methods_and_checks": ["Plane-wave PAW DFT, with one adsorbate in a periodic slab's cell. A learned potential proposed the poses, r²SCAN+rVV10 relaxed the best, and the other functionals took its lowest structure, which they relaxed again on metals and left as it was elsewhere, so another form may be lower in them. Each value is for the lowest structure found in which the adsorbate stays whole, counted from the clean slab and the free adsorbate, and is negative for binding. A member that reacted in every start, or in effect in its lowest structure, is missing. Reactions weren't searched for and no barrier was calculated, so a member with no remark on a lower product may be only metastable too. Members can also differ in their cell, as each one's coverage shows, and unlike surfaces in their slab's thickness and in how fully they're ended."], "members": [{"member": "bare monoclinic HfO₂(001)", "note": "0.9 per nm²; O bonded to the surface's Hf at 2.00 Å, with 1 Hf–O bond of the slab opened; counted from a metastable form of the clean slab; the search also met a lower product of a reaction, at -4.17 eV in r²SCAN+rVV10", "r²SCAN+rVV10": -2.82, "rev-vdW-DF2": -2.3, "RPBE-D3": -1.81, "HSE06-D3": -2.95, "ωB97M-V": -3.05}, {"member": "fluorinated monoclinic HfO₂(001), with 7.6 bridging F per nm²", "note": "0.9 per nm²; O bonded to the surface's Hf at 2.20 Å; counted from a metastable form of the clean slab; its class is unchecked against measurements", "r²SCAN+rVV10": -1.58, "rev-vdW-DF2": -1.29, "RPBE-D3": -1.13, "HSE06-D3": -1.51, "ωB97M-V": -1.64}, {"member": "aminated monoclinic HfO₂(001), with 3.8 bridging NH₂ and 3.8 bridging OH per nm²", "note": "0.9 per nm²; O bonded to the surface's Hf at 2.47 Å, hydrogen-bonded; counted from a metastable form of the clean slab; the search also met a lower product of a reaction, at -1.90 eV in r²SCAN+rVV10; its class is unchecked against measurements", "r²SCAN+rVV10": -0.82, "rev-vdW-DF2": -0.57, "RPBE-D3": -0.56, "HSE06-D3": -0.79, "ωB97M-V": -0.93}, {"member": "hydroxylated monoclinic HfO₂(001), with 7.6 bridging OH per nm²", "note": "0.9 per nm²; O bonded to the surface's Hf at 2.29 Å, hydrogen-bonded; the search also met a lower product of a reaction, at -1.43 eV in r²SCAN+rVV10; its class is unchecked against measurements", "r²SCAN+rVV10": -1.21, "rev-vdW-DF2": -0.98, "RPBE-D3": -0.91, "HSE06-D3": -1.19, "ωB97M-V": -1.25}], "agreement": {"margin": 0.05, "all methods": {"on_each_member's_sign": {"agree": 4, "disagree": 0}, "on_each_pair's_order": {"agree": 6, "disagree": 0}}, "rev-vdW-DF2 against r²SCAN+rVV10": {"on_each_member's_sign": {"agree": 4, "disagree": 0}, "on_each_pair's_order": {"agree": 6, "disagree": 0}, "mean_difference": 0.323, "mean_absolute_difference_as_percent_of_the_mean_size": 20.1, "mean_absolute_difference_in_changes_between_members_as_percent_of_their_mean_size": 14.3}, "RPBE-D3 against r²SCAN+rVV10": {"on_each_member's_sign": {"agree": 4, "disagree": 0}, "on_each_pair's_order": {"agree": 6, "disagree": 0}, "mean_difference": 0.505, "mean_absolute_difference_as_percent_of_the_mean_size": 31.4, "mean_absolute_difference_in_changes_between_members_as_percent_of_their_mean_size": 37.7}, "HSE06-D3 against r²SCAN+rVV10": {"on_each_member's_sign": {"agree": 4, "disagree": 0}, "on_each_pair's_order": {"agree": 6, "disagree": 0}, "mean_difference": -0.0025, "mean_absolute_difference_as_percent_of_the_mean_size": 3.9, "mean_absolute_difference_in_changes_between_members_as_percent_of_their_mean_size": 9.6}, "ωB97M-V against r²SCAN+rVV10": {"on_each_member's_sign": {"agree": 4, "disagree": 0}, "on_each_pair's_order": {"agree": 6, "disagree": 0}, "mean_difference": -0.11, "mean_absolute_difference_as_percent_of_the_mean_size": 6.8, "mean_absolute_difference_in_changes_between_members_as_percent_of_their_mean_size": 9.7}}}]}